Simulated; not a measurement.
{"material": "Fm-3m TiC(100) on Pnma NdGaO₃(001)", "family": "metals on semiconductors and insulators", "design": {"substrate": "NdGaO3", "film": "TiC", "fit": 1}, "method": "One abrupt interface between two stoichiometric slabs in vacuum, at 0 K, with the film strained to the substrate. Indices are on the axes of each space group's standard setting. Each crystal was relaxed beforehand in r²SCAN+rVV10 in VASP. The learned potential PET-MAD ranked its faces and endings, and with D3 chose the arrangement, and but for magnetic metals and some other magnets set the film's thinning and inner displacements and each slab's far face, which DFT holds as they are. r²SCAN+rVV10 in our DFT code (PAW, 480 eV, dipole correction) relaxed up to 6 Å on each side of the interface, and the same atoms of each slab alone, for up to three pairs of endings. The values are those of the pair with the highest work of separation less the cost of its two cuts, which is the potential's less what the bare slabs gain in DFT. Band edges are those of the unstrained bulk crystals in HSE06, plus any spin–orbit shift from r²SCAN in VASP, lined up by the atoms' potentials in each slab's middle, and followed to the interface along any field there.", "check_against_measurements": {"summary": "The barriers were compared with published measurements on 249 pairs, whatever face was measured and with a pair's two barriers related by its measured gap, and were 0.45 eV off for electrons and 0.53 for holes (root mean square), with the largest misses on wide gaps. Their differences between two substrates under one metal beat predicting none, though for electrons only narrowly without the gaps of over 5 eV, but those between two metals on one substrate didn't: they were 0.44 eV off against 0.38, though 70% of those measured at 0.2 eV or more had the right sign. The works were compared with those of 62 pairs, mostly from liquid drops on ceramics or glass and then raised by 28% (the median by which the solid metals' calculated surface energies exceed their liquids' measured surface tensions), and were 0.76 J/m² too high on average, most of all on nitrides, SiC and diamond, and their differences were worse than predicting none (1.04 against 0.54 J/m²). The dipole is unchecked. Where two metals' barriers were calculated to differ by 0.65 eV or more, the measured difference was typically a third of that, so a ranking of metals is the calculation's, and may not hold in real contacts. The 25 electron barriers that were calculated at 0.6 eV or less, with 1.5 eV or more for holes, were 0.5 eV too low on average. About a fifth of the library was added after this comparison: most of its magnets, ordered alloys and semimetals, every crystal of over 24 atoms, and those with Pr, Nd or a noble gas. Eleven electron barriers with those metals, seven of them Cr's, were then 0.77 eV off, or 0.43 without Cr on BN, which was 2.2 eV too low. Three more were stopped unfinished.", "properties": {"electron barrier": {"bar": "missed, with an error in a change of substrate of 0.63 eV, against a bar of 0.40 and 1.31 for predicting no change", "least_change_taken_as_resolved": "0.65 eV"}, "hole barrier": {"bar": "missed, with an error in a change of substrate of 0.80 eV, against a bar of 0.40 and 1.71 for predicting no change", "least_change_taken_as_resolved": "0.8 eV"}}, "failed": {"a barrier's change between two metals on one substrate": "an error of 0.44 eV, against a bar of 0.40 and 0.38 for predicting no change", "work of separation": "an error in a change of 1.04 J/m², against a bar of 0.45 and 0.54 for predicting no change"}}, "warnings": ["The 4f electrons of Nd are held in the core, as for a trivalent atom, by pslibrary's PAW files with an added f projector that was set by agreement with VASP.", "In real NdGaO₃, 4f levels can lie inside this gap, which may then be narrower by half an eV or more, and neither code has them.", "Nothing tests how far the two crystals would react in time, or whether this interface could be grown. Other faces, endings or oxygen contents can give very different values."], "caution": "Some of these results are doubtful; see the notes after them.", "substrate": {"formula": "NdGaO3", "space_group": "Pnma", "lattice_lengths_A": [5.503, 7.708, 5.423], "face": "(001)", "cells_in_the_ending": 1, "outer_planes_before_relaxing": "O₂, O at 0.7 Å, Nd₂Ga₂ at 1.1 Å, O at 1.6 Å", "on_the_relaxed_bare_face": "each element's outermost atom lies at a depth of 0.0 Å for O, 0.9 Å for Nd and 1.0 Å for Ga", "hse06_gap_eV": 5.67, "r2scan_rvv10_gap_without_spin_orbit_coupling_eV": 4.63, "spin_orbit_coupling_included": true, "bare_ionisation_energy_eV": 7.66, "bare_electron_affinity_eV": 1.98}, "film": {"formula": "TiC", "space_group": "Fm-3m", "lattice_lengths_A": [4.326, 4.326, 4.326], "face": "(100)", "cells_in_the_ending": 1, "outer_planes_before_relaxing": "TiC, TiC at 2.2 Å", "on_the_relaxed_bare_face": "each element's outermost atom lies at a depth of 0.0 Å for C and 0.1 Å for Ti", "note": "The lattice lengths are the unstrained crystal's, and the bare levels the strained film's.", "bare_work_function_eV": 4.58}, "fit": "9 cells of TiC(100) on 2 of NdGaO₃(001), with [02-1] along [110], in 84.8 Å² and 248 atoms; the film is strained by +3.2% and −2.4% in the plane and +0.0% along its normal", "values": {"electron_barrier_eV": 2.1, "hole_barrier_eV": 3.58, "work_of_separation_J_per_m2": 1.54, "shortest_distance_across_A": 1.46, "interface_dipole_eV": 0.5}, "standard_errors": {}, "definitions": {"electron_barrier_eV": "The substrate's conduction edge less the Fermi level.", "hole_barrier_eV": "The Fermi level less the substrate's valence edge.", "work_of_separation_J_per_m2": "The energy to part the interface into two relaxed slabs, with the film still strained.", "shortest_distance_across_A": "The shortest distance between an atom of the substrate and one of the film.", "interface_dipole_eV": "How far joining raises the film's levels against the substrate's, from where a common vacuum level puts them."}, "search": ["the learned potential PET-MAD, with D3's dispersion, relaxed 30 placings of 2 pairs of endings, and has a work of separation of 1.81 J/m² for this one", "NdGaO₃ ends, before relaxing and in one cell of its face, in O₂, O at 0.7 Å, Nd₂Ga₂ at 1.1 Å, O at 1.6 Å", "TiC ends, before relaxing and in one cell of its face, in TiC, TiC at 2.2 Å", "the potential has no spin, and was given La in place of Nd"], "other_endings": ["in the same DFT with NdGaO₃ ending in O, O at 0.4 Å, O at 1.1 Å, Nd₂Ga₂ at 1.6 Å (the cut goes through a plane of O₂, and leaves it partly filled, with O), which ranks 0.07 J/m² behind: electron barrier 2.60 eV, hole barrier 3.07 eV, dipole −0.29 eV and work of separation 1.48 J/m², with a bare ionisation energy of 7.94 eV for NdGaO₃ and Ti–O nearest across (its joined cell's furthest atom, of Ga, moved 1.58 Å; less sure, for a rearranged joined cell and the start of a reaction or of mixing)"], "bonding": "shortest distance across 1.46 Å (C–O, the film's atom first); contacts within 1.17 times their covalent radii and 0.7 Å of both atoms' shortest: C–O 1.2 per nm² at 1.46 Å, Ti–O 5.9 per nm² at 1.99–2.19 Å, C–Ga 2.4 per nm² at 2.09–2.10 Å, C–Nd 4.7 per nm² at 2.61–2.92 Å, Ti–Nd 1.2 per nm² at 3.30 Å", "structure": {"cell_A": [[5.503, 7.708, 0.0], [-5.503, 7.708, 0.0], [0.0, 0.0, 44.8]], "symbols": "O O O Nd Ga Ga Nd O O O O O O Nd Ga Ga Nd O O O O O O Nd Ga Ga Nd O O O O O O Nd Ga Ga Nd O O O O O O Nd Ga Ga Nd O O O O O O Nd Ga Ga Nd O O O O O O Nd Ga Ga Nd O O O O O O Nd Ga Ga Nd O O O O O O Nd Ga Ga Nd O O O O O O Nd Ga Ga Nd O O O O O O Nd Ga Ga Nd O O O O O O Nd Ga Ga Nd O O O O O O Nd Ga Ga Nd O O O O O O Nd Ga Ga Nd O O O Ti C Ti C Ti C Ti C Ti C Ti C Ti C Ti C Ti C Ti C Ti C Ti C Ti C Ti C Ti C Ti C Ti C Ti C Ti C Ti C Ti C Ti C Ti C Ti C Ti C Ti C Ti C Ti C Ti C Ti C Ti C Ti C Ti C Ti C Ti C Ti C Ti C Ti C Ti C Ti C Ti C Ti C Ti C Ti C Ti C Ti C Ti C Ti C Ti C Ti C Ti C Ti C Ti C Ti C", "substrate_atoms": 140, "positions_from_the_learned_potential_A": [[1.82, 3.81, 6.88], [-3.68, 7.75, 6.88], [-0.23, 5.78, 7.49], [-2.67, 9.64, 7.81], [-5.28, 7.65, 7.88], [0.22, 3.92, 7.88], [2.75, 5.78, 7.8], [-0.12, 9.64, 7.92], [-1.46, 11.71, 9.03], [4.04, 7.56, 9.03], [1.21, 4.1, 9.5], [1.21, 7.46, 9.5], [-2.83, 9.64, 10.23], [-0.17, 13.49, 10.56], [-2.73, 7.72, 10.62], [-2.73, 11.55, 10.63], [0.12, 1.93, 10.55], [2.86, 5.78, 10.95], [-1.16, 11.27, 11.8], [-1.16, 8.0, 11.8], [1.59, 3.52, 12.22], [-3.91, 8.04, 12.22], [0.09, 5.78, 12.93], [-2.51, 9.64, 13.31], [0.0, 0.0, 13.36], [0.0, 3.85, 13.36], [2.51, 5.78, 13.42], [-0.09, 9.64, 13.79], [-1.59, 11.89, 14.51], [3.91, 7.38, 14.51], [1.16, 4.18, 14.93], [1.16, 7.38, 14.93], [-2.85, 9.64, 15.64], [-0.24, 13.49, 16.02], [-2.75, 7.71, 16.07], [2.75, 3.85, 16.07], [0.24, 1.93, 16.13], [2.85, 5.78, 16.51], [-1.16, 11.23, 17.22], [-1.16, 8.04, 17.22], [1.59, 3.52, 17.64], [-3.91, 8.04, 17.64], [0.09, 5.78, 18.35], [-2.51, 9.64, 18.73], [0.0, 0.0, 18.78], [0.0, 3.85, 18.78], [2.51, 5.78, 18.84], [-0.09, 9.64, 19.22], [-1.56, 11.84, 19.93], [3.9, 7.5, 19.86], [1.17, 4.19, 20.31], [1.15, 7.48, 20.44], [-2.88, 9.62, 21.23], [-0.01, 13.42, 21.78], [-2.7, 7.68, 21.49], [2.71, 3.92, 21.48], [0.16, 1.84, 21.64], [2.72, 5.83, 21.88], [-1.24, 11.41, 22.56], [-1.18, 7.89, 22.59], [1.34, 3.74, 22.93], [-4.09, 7.96, 23.29], [-0.31, 5.6, 24.43], [-2.41, 9.78, 24.14], [-4.98, 8.03, 24.98], [0.05, 3.78, 24.31], [3.22, 6.18, 24.4], [-0.01, 9.55, 24.97], [-1.74, 11.83, 25.14], [4.21, 8.36, 25.14], [1.82, 11.52, 6.88], [1.82, 7.75, 6.88], [-0.23, 13.49, 7.49], [2.83, 9.64, 7.81], [0.22, 7.65, 7.88], [0.22, 11.63, 7.88], [-2.75, 5.78, 7.8], [-0.12, 1.93, 7.92], [-1.46, 4.0, 9.03], [-1.46, 7.56, 9.03], [1.21, 11.81, 9.5], [-4.29, 7.46, 9.5], [2.67, 9.64, 10.23], [-0.17, 5.78, 10.56], [2.78, 7.72, 10.62], [-2.73, 3.84, 10.63], [0.12, 9.64, 10.55], [-2.65, 5.78, 10.95], [-1.16, 3.56, 11.8], [4.34, 8.0, 11.8], [1.59, 11.23, 12.22], [1.59, 8.04, 12.22], [0.09, 13.49, 12.93], [3.0, 9.64, 13.31], [0.0, 7.71, 13.36], [0.0, 11.56, 13.36], [-3.0, 5.78, 13.42], [-0.09, 1.93, 13.79], [-1.59, 4.18, 14.51], [-1.59, 7.38, 14.51], [1.16, 11.89, 14.93], [-4.34, 7.38, 14.93], [2.66, 9.64, 15.64], [-0.24, 5.78, 16.02], [2.75, 7.71, 16.07], [2.75, 11.56, 16.07], [0.24, 9.64, 16.13], [-2.66, 5.78, 16.51], [-1.16, 3.52, 17.22], [4.34, 8.04, 17.22], [1.59, 11.23, 17.64], [1.59, 8.04, 17.64], [0.09, 13.49, 18.35], [3.0, 9.64, 18.73], [0.0, 7.71, 18.78], [0.0, 11.56, 18.78], [-3.0, 5.78, 18.84], [-0.09, 1.93, 19.22], [-1.56, 4.05, 20.01], [-1.6, 7.43, 19.9], [1.18, 11.83, 20.42], [-4.36, 7.4, 20.43], [2.49, 9.65, 21.46], [0.09, 5.86, 21.86], [2.83, 7.68, 21.39], [-2.68, 3.85, 21.49], [0.02, 9.68, 21.56], [-2.76, 5.72, 21.92], [-1.38, 3.48, 23.01], [4.21, 7.83, 22.63], [1.27, 11.55, 23.54], [1.35, 7.58, 23.73], [0.29, 13.7, 24.87], [2.53, 9.59, 24.24], [-0.09, 7.51, 25.01], [0.12, 11.59, 25.07], [-2.78, 5.71, 24.33], [0.89, 2.36, 25.11], [-1.45, 3.5, 25.86], [-2.03, 7.69, 25.15], [-0.97, 2.98, 37.82], [2.39, 11.12, 37.92], [2.39, 11.12, 35.74], [-0.97, 2.98, 35.75], [-0.97, 2.98, 33.6], [2.4, 11.12, 33.6], [2.4, 11.12, 31.45], [-0.97, 2.98, 31.43], [-0.97, 2.98, 29.27], [2.39, 11.13, 29.29], [2.39, 11.16, 27.29], [-0.98, 2.96, 27.09], [1.48, 4.69, 37.82], [-0.66, 5.12, 37.92], [-0.66, 5.12, 35.74], [1.48, 4.69, 35.75], [1.48, 4.69, 33.6], [-0.66, 5.12, 33.6], [-0.67, 5.12, 31.44], [1.47, 4.69, 31.44], [1.48, 4.66, 29.33], [-0.66, 5.13, 29.25], [-0.64, 5.14, 27.2], [1.47, 4.7, 27.08], [3.92, 6.4, 37.82], [1.78, 6.83, 37.92], [1.78, 6.83, 35.74], [3.92, 6.41, 35.75], [3.92, 6.41, 33.6], [1.78, 6.83, 33.6], [1.78, 6.83, 31.46], [3.92, 6.41, 31.45], [3.93, 6.39, 29.33], [1.78, 6.83, 29.32], [1.78, 6.81, 27.34], [3.87, 6.38, 27.17], [-4.64, 8.12, 37.82], [4.23, 8.55, 37.92], [4.23, 8.55, 35.74], [-4.64, 8.12, 35.75], [-4.64, 8.12, 33.6], [4.23, 8.55, 33.6], [4.23, 8.55, 31.44], [-4.64, 8.12, 31.43], [-4.64, 8.12, 29.28], [4.23, 8.55, 29.28], [4.16, 8.44, 27.15], [-4.6, 8.06, 27.04], [-2.19, 9.83, 37.82], [1.17, 2.55, 37.92], [1.17, 2.55, 35.74], [-2.19, 9.83, 35.75], [-2.19, 9.83, 33.6], [1.17, 2.55, 33.6], [1.17, 2.55, 31.44], [-2.19, 9.83, 31.45], [-2.19, 9.82, 29.29], [1.15, 2.54, 29.26], [1.23, 2.52, 27.13], [-2.22, 9.83, 27.15], [0.25, 11.54, 37.82], [-1.89, 11.97, 37.92], [-1.89, 11.97, 35.74], [0.25, 11.54, 35.75], [0.25, 11.55, 33.6], [-1.88, 11.97, 33.6], [-1.88, 11.97, 31.45], [0.26, 11.55, 31.44], [0.24, 11.55, 29.31], [-1.89, 11.96, 29.3], [-1.95, 11.97, 27.17], [0.32, 11.54, 27.09], [-2.8, 5.55, 37.82], [0.56, 13.69, 37.92], [0.56, 13.69, 35.74], [-2.8, 5.55, 35.75], [-2.8, 5.55, 33.6], [0.56, 13.69, 33.6], [0.56, 13.69, 31.45], [-2.8, 5.55, 31.44], [-2.81, 5.58, 29.3], [0.56, 13.69, 29.26], [0.56, 13.68, 27.15], [-2.82, 5.58, 27.12], [-0.36, 7.26, 37.82], [-2.5, 7.69, 37.92], [-2.5, 7.69, 35.74], [-0.36, 7.26, 35.75], [-0.36, 7.26, 33.6], [-2.5, 7.69, 33.6], [-2.5, 7.7, 31.44], [-0.36, 7.26, 31.44], [-0.37, 7.29, 29.31], [-2.49, 7.69, 29.27], [-2.48, 7.7, 27.11], [-0.26, 7.26, 27.1], [2.09, 8.97, 37.82], [-0.05, 9.4, 37.92], [-0.05, 9.4, 35.74], [2.09, 8.97, 35.75], [2.09, 8.98, 33.6], [-0.05, 9.4, 33.6], [-0.05, 9.41, 31.45], [2.09, 8.98, 31.44], [2.09, 8.98, 29.33], [-0.04, 9.41, 29.27], [0.01, 9.41, 27.14], [2.11, 8.99, 27.09]], "relaxed_positions_A": [[1.82, 3.81, 6.88], [-3.68, 7.75, 6.88], [-0.23, 5.78, 7.49], [-2.67, 9.64, 7.81], [-5.28, 7.65, 7.88], [0.22, 3.92, 7.88], [2.75, 5.78, 7.8], [-0.12, 9.64, 7.92], [-1.46, 11.71, 9.03], [4.04, 7.56, 9.03], [1.21, 4.1, 9.5], [1.21, 7.46, 9.5], [-2.83, 9.64, 10.23], [-0.17, 13.49, 10.56], [-2.73, 7.72, 10.62], [-2.73, 11.55, 10.63], [0.12, 1.93, 10.55], [2.86, 5.78, 10.95], [-1.16, 11.27, 11.8], [-1.16, 8.0, 11.8], [1.59, 3.52, 12.22], [-3.91, 8.04, 12.22], [0.09, 5.78, 12.93], [-2.51, 9.64, 13.31], [0.0, 0.0, 13.36], [0.0, 3.85, 13.36], [2.51, 5.78, 13.42], [-0.09, 9.64, 13.79], [-1.59, 11.89, 14.51], [3.91, 7.38, 14.51], [1.16, 4.18, 14.93], [1.16, 7.38, 14.93], [-2.85, 9.64, 15.64], [-0.24, 13.49, 16.02], [-2.75, 7.71, 16.07], [2.75, 3.85, 16.07], [0.24, 1.93, 16.13], [2.85, 5.78, 16.51], [-1.16, 11.23, 17.22], [-1.16, 8.04, 17.22], [1.59, 3.52, 17.64], [-3.91, 8.04, 17.64], [0.09, 5.78, 18.35], [-2.51, 9.64, 18.73], [0.0, 0.0, 18.78], [0.0, 3.85, 18.78], [2.51, 5.78, 18.84], [-0.09, 9.64, 19.22], [-1.64, 11.8, 19.81], [3.83, 7.53, 19.77], [1.17, 4.25, 20.28], [1.14, 7.38, 20.42], [-2.86, 9.61, 21.11], [0.04, 13.48, 21.82], [-2.73, 7.7, 21.53], [2.77, 3.92, 21.42], [0.19, 1.87, 21.56], [2.99, 5.8, 21.84], [-1.16, 11.31, 22.5], [-1.12, 7.97, 22.6], [1.41, 3.68, 22.82], [-4.1, 8.09, 23.03], [-0.35, 5.61, 24.07], [-2.45, 9.79, 24.02], [-4.93, 7.99, 24.78], [0.09, 3.8, 24.15], [3.29, 6.24, 24.26], [-0.06, 9.53, 24.73], [-1.8, 11.84, 24.95], [4.25, 8.31, 25.01], [1.82, 11.52, 6.88], [1.82, 7.75, 6.88], [-0.23, 13.49, 7.49], [2.83, 9.64, 7.81], [0.22, 7.65, 7.88], [0.22, 11.63, 7.88], [-2.75, 5.78, 7.8], [-0.12, 1.93, 7.92], [-1.46, 4.0, 9.03], [-1.46, 7.56, 9.03], [1.21, 11.81, 9.5], [-4.29, 7.46, 9.5], [2.67, 9.64, 10.23], [-0.17, 5.78, 10.56], [2.78, 7.72, 10.62], [-2.73, 3.84, 10.63], [0.12, 9.64, 10.55], [-2.65, 5.78, 10.95], [-1.16, 3.56, 11.8], [4.34, 8.0, 11.8], [1.59, 11.23, 12.22], [1.59, 8.04, 12.22], [0.09, 13.49, 12.93], [3.0, 9.64, 13.31], [0.0, 7.71, 13.36], [0.0, 11.56, 13.36], [-3.0, 5.78, 13.42], [-0.09, 1.93, 13.79], [-1.59, 4.18, 14.51], [-1.59, 7.38, 14.51], [1.16, 11.89, 14.93], [-4.34, 7.38, 14.93], [2.66, 9.64, 15.64], [-0.24, 5.78, 16.02], [2.75, 7.71, 16.07], [2.75, 11.56, 16.07], [0.24, 9.64, 16.13], [-2.66, 5.78, 16.51], [-1.16, 3.52, 17.22], [4.34, 8.04, 17.22], [1.59, 11.23, 17.64], [1.59, 8.04, 17.64], [0.09, 13.49, 18.35], [3.0, 9.64, 18.73], [0.0, 7.71, 18.78], [0.0, 11.56, 18.78], [-3.0, 5.78, 18.84], [-0.09, 1.93, 19.22], [-1.58, 4.12, 20.0], [-1.59, 7.37, 19.94], [1.15, 11.91, 20.4], [-4.36, 7.35, 20.39], [2.46, 9.64, 21.28], [-0.14, 5.79, 21.6], [2.81, 7.65, 21.35], [-2.75, 3.84, 21.49], [0.07, 9.66, 21.51], [-2.7, 5.74, 21.96], [-1.34, 3.4, 22.86], [4.2, 7.95, 22.54], [1.38, 11.44, 23.33], [1.45, 7.59, 23.54], [0.29, 13.67, 24.39], [2.61, 9.52, 24.06], [-0.24, 7.55, 24.52], [0.05, 11.53, 24.77], [-2.72, 5.47, 24.34], [0.87, 2.32, 24.94], [-1.48, 3.51, 25.62], [-2.21, 7.61, 24.93], [-1.01, 2.93, 37.64], [2.35, 11.07, 37.74], [2.35, 11.07, 35.56], [-1.01, 2.93, 35.57], [-1.01, 2.93, 33.42], [2.35, 11.07, 33.43], [2.36, 11.07, 31.28], [-1.01, 2.94, 31.25], [-1.0, 2.93, 29.11], [2.35, 11.07, 29.11], [2.35, 11.1, 27.1], [-1.03, 2.93, 26.89], [1.44, 4.64, 37.64], [-0.7, 5.07, 37.74], [-0.7, 5.07, 35.56], [1.44, 4.64, 35.57], [1.44, 4.65, 33.42], [-0.7, 5.07, 33.43], [-0.7, 5.07, 31.27], [1.44, 4.64, 31.25], [1.44, 4.62, 29.15], [-0.7, 5.09, 29.09], [-0.68, 5.09, 27.05], [1.42, 4.66, 26.88], [3.88, 6.36, 37.64], [1.74, 6.79, 37.74], [1.74, 6.79, 35.56], [3.88, 6.36, 35.57], [3.88, 6.36, 33.42], [1.74, 6.79, 33.43], [1.74, 6.78, 31.28], [3.88, 6.36, 31.26], [3.88, 6.34, 29.14], [1.74, 6.79, 29.12], [1.72, 6.77, 27.11], [3.83, 6.33, 26.96], [-4.68, 8.07, 37.64], [4.19, 8.5, 37.74], [4.19, 8.5, 35.56], [-4.68, 8.07, 35.57], [-4.68, 8.07, 33.42], [4.19, 8.5, 33.43], [4.19, 8.5, 31.27], [-4.68, 8.07, 31.25], [-4.68, 8.08, 29.11], [4.2, 8.5, 29.11], [4.13, 8.41, 26.99], [-4.64, 8.0, 26.85], [-2.23, 9.78, 37.64], [1.13, 2.5, 37.74], [1.13, 2.5, 35.56], [-2.23, 9.78, 35.57], [-2.23, 9.78, 33.42], [1.13, 2.5, 33.43], [1.13, 2.5, 31.27], [-2.23, 9.78, 31.26], [-2.22, 9.78, 29.09], [1.12, 2.49, 29.08], [1.18, 2.47, 26.95], [-2.25, 9.78, 26.92], [0.21, 11.5, 37.64], [-1.93, 11.93, 37.74], [-1.93, 11.93, 35.56], [0.21, 11.5, 35.57], [0.21, 11.5, 33.42], [-1.92, 11.92, 33.43], [-1.92, 11.92, 31.27], [0.21, 11.5, 31.25], [0.2, 11.49, 29.14], [-1.92, 11.91, 29.1], [-1.98, 11.92, 26.95], [0.27, 11.5, 26.84], [-2.84, 5.5, 37.64], [0.52, 13.64, 37.74], [0.52, 13.64, 35.56], [-2.84, 5.5, 35.57], [-2.84, 5.5, 33.42], [0.52, 13.64, 33.43], [0.52, 13.64, 31.28], [-2.84, 5.5, 31.26], [-2.84, 5.54, 29.13], [0.52, 13.64, 29.08], [0.53, 13.62, 27.03], [-2.85, 5.52, 26.95], [-0.4, 7.21, 37.64], [-2.54, 7.64, 37.74], [-2.54, 7.64, 35.56], [-0.4, 7.21, 35.57], [-0.4, 7.22, 33.42], [-2.54, 7.64, 33.43], [-2.54, 7.65, 31.27], [-0.4, 7.22, 31.25], [-0.41, 7.24, 29.14], [-2.52, 7.64, 29.09], [-2.52, 7.65, 26.91], [-0.32, 7.21, 26.84], [2.05, 8.93, 37.64], [-0.09, 9.36, 37.74], [-0.09, 9.36, 35.56], [2.05, 8.93, 35.57], [2.05, 8.93, 33.42], [-0.09, 9.36, 33.43], [-0.1, 9.36, 31.28], [2.05, 8.93, 31.25], [2.05, 8.93, 29.15], [-0.09, 9.36, 29.07], [-0.03, 9.35, 26.92], [2.07, 8.93, 26.86]], "largest_force_eV_per_A": 0.057}, "notes_on_the_results": {"known_limit": "Against measurements of liquid metals on crystals with a gap, this method's works of separation did worse than predicting no change. They are those of ideal, clean faces, and can be many times the measured ones, above all on diamond, SiC and nitrides. "}, "run_times": ["structure search with the learned potential PET-MAD and D3 (248 atoms): 728 s on 16 vCPUs (AMD EPYC).", "r²SCAN+rVV10 potentials and edges of a bulk crystal in our DFT code (20 atoms): 6 s on 16 vCPUs (AMD EPYC).", "HSE06 band edges of a bulk crystal in our DFT code (20 atoms): 39 s on 60 vCPUs (Intel Xeon).", "r²SCAN+rVV10 relaxation of a slab in our DFT code, 6 runs (108 to 248 atoms): 73 to 2,366 s each on 16 vCPUs (Intel Xeon).", "r²SCAN+rVV10 single point of a slab in our DFT code, 2 runs (248 atoms): 262 to 303 s each on 60 vCPUs (AMD EPYC).", "r²SCAN+rVV10 single point of a slab in our DFT code, 3 runs (108 to 140 atoms): 171 to 226 s each on 16 vCPUs (Intel Xeon)."]}